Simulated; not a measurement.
{"formula": "Mo3CoPtN", "space_group": "P2_13", "property": "Bader charges", "method": {"name": "r²SCAN, with Bader's analysis of the density", "program": "our DFT code", "known_error": "In our tests on over 100 crystals, our DFT code's and VASP's mean charges of an element differed by 0.01 e in the median, and by about 0.3 e at most, in perchlorates, where our DFT code's match a calculation with all the electrons."}, "notes": ["A Bader charge is not an oxidation state: in a salt it's usually smaller, and in an alloy it also counts how the atoms share the space.", "Our own script averages the atoms' charges, and gives any maximum of the density on a bond between two like atoms of a non-metal or metalloid to those atoms.", "Electrons between the atoms, as in an electride, count as an atom's unless the density has a maximum there.", "The values leave out spin–orbit coupling.", "The remaining notes are on the crystal's structure and ground state.", "r²SCAN can give a metal moments that are too large, or that the real one lacks, and can choose the wrong order."], "values": {"mean_charges_e": {"Mo": 0.92, "Co": 0.02, "Pt": -1.26, "N": -1.51}, "mean_basin_volumes_Å3": {"Mo": 12.9, "Co": 11.2, "Pt": 18.4, "N": 8.5}}, "structure": {"cell": {"a": 6.746}, "sites": [["Mo", "12b", 0.0403, 0.1275, 0.8055], ["Co", "4a", 0.1858, 0.1858, 0.1858], ["Pt", "4a", 0.5635, 0.5635, 0.5635], ["N", "4a", 0.874, 0.874, 0.874]], "relaxed_in": "r²SCAN", "starting_structure": "a guess, made by putting other elements into another crystal's structure, and relaxing or resizing it with learned potentials"}, "ground_state": {"method": "r²SCAN", "program": "our DFT code", "energy_above_hull_meV_per_atom": 0, "magnetic_order": "ferromagnetic"}, "run_times": {"this_property": ["Our DFT code, r²SCAN single point with Bader charges (24 atoms, 432 k-points, spin-polarised): 2.8 min on 16 vCPUs (Intel Xeon)."]}}